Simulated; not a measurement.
{"formula": "RaBi2O6", "space_group": "P-31m", "property": "band gap", "method": {"name": "HSE06, without phonons or spin–orbit coupling, but for the values that name the coupling", "program": "dft", "known_error": "In our tests on 150 semiconductors to which it gave 1 to 4 eV, HSE06 missed the measured gap by 0.3 eV on average, and was up to about 1 eV too narrow in ionic ones."}, "notes": ["HSE06's band edges were sought on its k-mesh, at points where the ground state's bands lie at or near their edges, and where its own levels pointed to a narrower gap. So a place that symmetry doesn't fix is usually taken from those bands, and is only rough.", "The change that spin–orbit coupling makes to the gap is from HSE06 made self-consistent with it.", "Coordinates of k are in the reciprocal axes of the conventional cell.", "The remaining notes are on the crystal's structure and ground state.", "Nearly all the compounds of Ra from which the hull is built are copies of like elements' compounds, so a missing competing phase is likelier than usual."], "structure": {"cell": {"a": 5.624, "c": 5.964}, "sites": [["Ra", "1a", 0, 0, 0], ["Bi", "2d", "1/3", "2/3", 0.5], ["O", "6k", 0.3851, 0, 0.2999]], "relaxed_in": "r²SCAN", "starting_structure": "a guess, made by putting other elements into another crystal's structure, with its cell estimated from like compounds, by learned potentials and a fit to DFT's volumes"}, "values": {"band_gap_eV": 2.65, "gap_type": "indirect", "valence_top_at": "near k = (0.14, 0.14, 0.14)", "conduction_bottom_at": "Γ", "least_direct_gap_eV": 2.69, "least_direct_gap_at": "Γ", "band_gap_with_spin_orbit_eV": 2.61, "gap_type_with_spin_orbit": "direct, or nearly so", "least_direct_gap_with_spin_orbit_eV": 2.61}, "ground_state": {"method": "r²SCAN", "program": "dft", "energy_above_hull_meV_per_atom": 0, "band_gap_eV": 1.78, "band_gap_with_spin_orbit_eV": 1.78, "magnetic_order": "none"}, "notes_on_the_results": {"notes": ["The remaining notes are on the crystal's structure and ground state.", "An estimate puts this formula's other structure higher. It rests on a stored DFT result in the DFT code's r²SCAN+rVV10, shifted by a fit to the scale of the DFT code's r²SCAN. Only the shift depends on a structure that a learned potential relaxed."]}, "run_times": {"this_property": ["HSE06 single point with band energies, 2 runs (9 atoms, bands at 1 k-point): 5 s (3×3×3 k-mesh) and 25 s (4×4×4 k-mesh) on 16 vCPUs.", "HSE06+SOC single point with band energies (9 atoms, 3×3×3 k-mesh, bands at 1 k-point): 1.7 min on 32 vCPUs (Intel Xeon).", "Together these used 61 vCPU-minutes."]}}